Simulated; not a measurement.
{"series": "Guests on sites of Ga at the coherent twin boundary on (1 1 1) in zinc-blende GaP", "what_changes": "the guest", "about": "These values are gathered from the members' own records, and the series may have further members that aren't given here. A pair of members is compared in the methods that have both. The methods disagree on it if two put it in opposite orders, each by more than any stated margin, and it's otherwise too close to tell if one is within that margin. Signs are counted likewise. A percentage is null where the mean size is within the margin. Agreement between methods doesn't show that they're right.", "quantities": [{"quantity": "the segregation energy on the site nearest the fault's middle, in eV", "methods_and_checks": [{"for": ["Be on a site of Ga, at a charge of −1", "Mg on a site of Ga, at a charge of −1", "Ca on a site of Ga, at a charge of −1", "Mn on a site of Ga, at a charge of −1", "Zn on a site of Ga, at a charge of −1", "Cd on a site of Ga, at a charge of −1"], "about": "Each energy is against a site far from the fault, and is negative where the fault binds the guest. The fault is polar: in r²SCAN an electron's potential energy steps by −0.003 eV across it, as the height rises towards the cation face. So a negative guest lies 0.003 eV higher anywhere below the fault, until free carriers screen the step. Its energies are shifted to count from the crystal on the other side, with the repeated cell's own field taken out. Every method takes r²SCAN's step, so they agree more than they otherwise would. r²SCAN relaxed a member in VASP 6.6.1, with plane waves and PAW, and any other functional is a single point on that structure, scaled to its own volume but for HSE06, which had one k-point and adds r²SCAN's change from that to its mesh. No segregation energy has been checked against a measurement. Any checks and tests that are quoted were made in another program, our DFT code, on like cells. On 33 cases in semiconductors, the two programs' segregation energies differed on average by 0.005 eV (2%) in r²SCAN and 0.004 (2%) in HSE06, and at most by 0.04 of 1.5 eV."}, {"for": ["B on a site of Ga, neutral", "Al on a site of Ga, neutral", "Sc on a site of Ga, neutral", "As on a site of Ga, neutral", "Y on a site of Ga, neutral", "In on a site of Ga, neutral", "Sb on a site of Ga, neutral", "Tl on a site of Ga, neutral"], "about": "Each energy is against a site far from the fault, and is negative where the fault binds the guest. r²SCAN relaxed a member in VASP 6.6.1, with plane waves and PAW, and any other functional is a single point on that structure, scaled to its own volume but for HSE06, which had one k-point and adds r²SCAN's change from that to its mesh. No segregation energy has been checked against a measurement. Any checks and tests that are quoted were made in another program, our DFT code, on like cells. On 33 cases in semiconductors, the two programs' segregation energies differed on average by 0.005 eV (2%) in r²SCAN and 0.004 (2%) in HSE06, and at most by 0.04 of 1.5 eV."}, {"for": ["C on a site of Ga, at a charge of +1", "Si on a site of Ga, at a charge of +1", "Ti on a site of Ga, at a charge of +1", "Ge on a site of Ga, at a charge of +1", "Zr on a site of Ga, at a charge of +1", "Sn on a site of Ga, at a charge of +1"], "about": "Each energy is against a site far from the fault, and is negative where the fault binds the guest. The fault is polar: in r²SCAN an electron's potential energy steps by −0.003 eV across it, as the height rises towards the cation face. So a positive guest lies 0.003 eV higher anywhere above the fault, until free carriers screen the step. Its energies are shifted to count from the crystal on the other side, with the repeated cell's own field taken out. Every method takes r²SCAN's step, so they agree more than they otherwise would. r²SCAN relaxed a member in VASP 6.6.1, with plane waves and PAW, and any other functional is a single point on that structure, scaled to its own volume but for HSE06, which had one k-point and adds r²SCAN's change from that to its mesh. No segregation energy has been checked against a measurement. Any checks and tests that are quoted were made in another program, our DFT code, on like cells. On 33 cases in semiconductors, the two programs' segregation energies differed on average by 0.005 eV (2%) in r²SCAN and 0.004 (2%) in HSE06, and at most by 0.04 of 1.5 eV."}], "members": [{"member": "Be on a site of Ga, at a charge of −1", "r2SCAN": 0.032, "HSE06": 0.029, "PBEsol": 0.035}, {"member": "B on a site of Ga, neutral", "r2SCAN": 0.057, "HSE06": 0.052, "PBEsol": 0.05}, {"member": "C on a site of Ga, at a charge of +1", "r2SCAN": 0.049, "HSE06": 0.045, "PBEsol": 0.037}, {"member": "Mg on a site of Ga, at a charge of −1", "r2SCAN": -0.023, "HSE06": -0.023, "PBEsol": -0.019}, {"member": "Al on a site of Ga, neutral", "r2SCAN": 0.0, "HSE06": 0.0, "PBEsol": 0.001}, {"member": "Si on a site of Ga, at a charge of +1", "r2SCAN": 0.014, "HSE06": 0.017, "PBEsol": 0.01}, {"member": "Ca on a site of Ga, at a charge of −1", "r2SCAN": -0.058, "HSE06": -0.055, "PBEsol": -0.052}, {"member": "Sc on a site of Ga, neutral", "r2SCAN": -0.046, "HSE06": -0.043, "PBEsol": -0.045}, {"member": "Ti on a site of Ga, at a charge of +1", "r2SCAN": -0.048, "HSE06": -0.043, "PBEsol": -0.054}, {"member": "Mn on a site of Ga, at a charge of −1", "r2SCAN": -0.019, "HSE06": -0.022, "PBEsol": -0.013}, {"member": "Zn on a site of Ga, at a charge of −1", "r2SCAN": 0.003, "HSE06": -0.003, "PBEsol": 0.008}, {"member": "Ge on a site of Ga, at a charge of +1", "r2SCAN": 0.002, "HSE06": 0.006, "PBEsol": 0.0}, {"member": "As on a site of Ga, neutral", "r2SCAN": -0.053, "HSE06": -0.049, "PBEsol": -0.051}, {"member": "Y on a site of Ga, neutral", "r2SCAN": -0.062, "HSE06": -0.057, "PBEsol": -0.058}, {"member": "Zr on a site of Ga, at a charge of +1", "r2SCAN": -0.068, "HSE06": -0.063, "PBEsol": -0.071}, {"member": "Cd on a site of Ga, at a charge of −1", "r2SCAN": -0.029, "HSE06": -0.029, "PBEsol": -0.02}, {"member": "In on a site of Ga, neutral", "r2SCAN": -0.028, "HSE06": -0.026, "PBEsol": -0.023}, {"member": "Sn on a site of Ga, at a charge of +1", "r2SCAN": -0.025, "HSE06": -0.019, "PBEsol": -0.023}, {"member": "Sb on a site of Ga, neutral", "r2SCAN": -0.067, "HSE06": -0.059, "PBEsol": -0.062}, {"member": "Tl on a site of Ga, neutral", "r2SCAN": -0.037, "HSE06": -0.033, "PBEsol": -0.03}], "agreement": {"margin": 0.01, "all methods": {"on_each_member's_sign": {"agree": 16, "disagree": 0, "too_close_to_tell": 4}, "on_each_pair's_order": {"agree": 150, "disagree": 0, "too_close_to_tell": 40}}, "HSE06 against r2SCAN": {"on_each_member's_sign": {"agree": 17, "disagree": 0, "too_close_to_tell": 3}, "on_each_pair's_order": {"agree": 158, "disagree": 0, "too_close_to_tell": 32}, "mean_difference": 0.00155, "mean_absolute_difference_as_percent_of_the_mean_size": 10.1, "mean_absolute_difference_in_changes_between_members_as_percent_of_their_mean_size": 10.6}, "PBEsol against r2SCAN": {"on_each_member's_sign": {"agree": 16, "disagree": 0, "too_close_to_tell": 4}, "on_each_pair's_order": {"agree": 153, "disagree": 0, "too_close_to_tell": 37}, "mean_difference": 0.0013, "mean_absolute_difference_as_percent_of_the_mean_size": 13.1, "mean_absolute_difference_in_changes_between_members_as_percent_of_their_mean_size": 14.0}}}, {"quantity": "the segregation energy on the next site, 2.0 Å from the fault's middle, in eV", "methods_and_checks": [{"for": ["Be on a site of Ga, at a charge of −1", "Mg on a site of Ga, at a charge of −1", "Ca on a site of Ga, at a charge of −1", "Mn on a site of Ga, at a charge of −1", "Zn on a site of Ga, at a charge of −1", "Cd on a site of Ga, at a charge of −1"], "about": "Each energy is against a site far from the fault, and is negative where the fault binds the guest. The fault is polar: in r²SCAN an electron's potential energy steps by −0.003 eV across it, as the height rises towards the cation face. So a negative guest lies 0.003 eV higher anywhere below the fault, until free carriers screen the step. Its energies are shifted to count from the crystal on the other side, with the repeated cell's own field taken out. Every method takes r²SCAN's step, so they agree more than they otherwise would. r²SCAN relaxed a member in VASP 6.6.1, with plane waves and PAW, and any other functional is a single point on that structure, scaled to its own volume but for HSE06, which had one k-point and adds r²SCAN's change from that to its mesh. No segregation energy has been checked against a measurement. Any checks and tests that are quoted were made in another program, our DFT code, on like cells. On 33 cases in semiconductors, the two programs' segregation energies differed on average by 0.005 eV (2%) in r²SCAN and 0.004 (2%) in HSE06, and at most by 0.04 of 1.5 eV."}, {"for": ["B on a site of Ga, neutral", "Al on a site of Ga, neutral", "Sc on a site of Ga, neutral", "As on a site of Ga, neutral", "Y on a site of Ga, neutral", "In on a site of Ga, neutral", "Sb on a site of Ga, neutral", "Tl on a site of Ga, neutral"], "about": "Each energy is against a site far from the fault, and is negative where the fault binds the guest. r²SCAN relaxed a member in VASP 6.6.1, with plane waves and PAW, and any other functional is a single point on that structure, scaled to its own volume but for HSE06, which had one k-point and adds r²SCAN's change from that to its mesh. No segregation energy has been checked against a measurement. Any checks and tests that are quoted were made in another program, our DFT code, on like cells. On 33 cases in semiconductors, the two programs' segregation energies differed on average by 0.005 eV (2%) in r²SCAN and 0.004 (2%) in HSE06, and at most by 0.04 of 1.5 eV."}, {"for": ["C on a site of Ga, at a charge of +1", "Si on a site of Ga, at a charge of +1", "Ti on a site of Ga, at a charge of +1", "Ge on a site of Ga, at a charge of +1", "Zr on a site of Ga, at a charge of +1", "Sn on a site of Ga, at a charge of +1"], "about": "Each energy is against a site far from the fault, and is negative where the fault binds the guest. The fault is polar: in r²SCAN an electron's potential energy steps by −0.003 eV across it, as the height rises towards the cation face. So a positive guest lies 0.003 eV higher anywhere above the fault, until free carriers screen the step. Its energies are shifted to count from the crystal on the other side, with the repeated cell's own field taken out. Every method takes r²SCAN's step, so they agree more than they otherwise would. r²SCAN relaxed a member in VASP 6.6.1, with plane waves and PAW, and any other functional is a single point on that structure, scaled to its own volume but for HSE06, which had one k-point and adds r²SCAN's change from that to its mesh. No segregation energy has been checked against a measurement. Any checks and tests that are quoted were made in another program, our DFT code, on like cells. On 33 cases in semiconductors, the two programs' segregation energies differed on average by 0.005 eV (2%) in r²SCAN and 0.004 (2%) in HSE06, and at most by 0.04 of 1.5 eV."}], "members": [{"member": "Be on a site of Ga, at a charge of −1", "r2SCAN": 0.015, "HSE06": 0.013, "PBEsol": 0.013}, {"member": "B on a site of Ga, neutral", "r2SCAN": -0.007, "HSE06": -0.009, "PBEsol": -0.012}, {"member": "C on a site of Ga, at a charge of +1", "r2SCAN": -0.032, "HSE06": -0.033, "PBEsol": -0.035}, {"member": "Mg on a site of Ga, at a charge of −1", "r2SCAN": -0.019, "HSE06": -0.019, "PBEsol": -0.016}, {"member": "Al on a site of Ga, neutral", "r2SCAN": -0.008, "HSE06": -0.008, "PBEsol": -0.009}, {"member": "Si on a site of Ga, at a charge of +1", "r2SCAN": -0.013, "HSE06": -0.012, "PBEsol": -0.015}, {"member": "Ca on a site of Ga, at a charge of −1", "r2SCAN": -0.126, "HSE06": -0.113, "PBEsol": -0.104}, {"member": "Sc on a site of Ga, neutral", "r2SCAN": -0.065, "HSE06": -0.059, "PBEsol": -0.056}, {"member": "Ti on a site of Ga, at a charge of +1", "r2SCAN": -0.033, "HSE06": -0.028, "PBEsol": -0.033}, {"member": "Mn on a site of Ga, at a charge of −1", "r2SCAN": 0.002, "HSE06": -0.005, "PBEsol": 0.011}, {"member": "Zn on a site of Ga, at a charge of −1", "r2SCAN": 0.011, "HSE06": 0.008, "PBEsol": 0.013}, {"member": "Ge on a site of Ga, at a charge of +1", "r2SCAN": -0.005, "HSE06": -0.005, "PBEsol": -0.005}, {"member": "As on a site of Ga, neutral", "r2SCAN": -0.139, "HSE06": -0.129, "PBEsol": -0.137}, {"member": "Y on a site of Ga, neutral", "r2SCAN": -0.128, "HSE06": -0.116, "PBEsol": -0.111}, {"member": "Zr on a site of Ga, at a charge of +1", "r2SCAN": -0.081, "HSE06": -0.073, "PBEsol": -0.077}, {"member": "Cd on a site of Ga, at a charge of −1", "r2SCAN": -0.009, "HSE06": -0.008, "PBEsol": -0.001}, {"member": "In on a site of Ga, neutral", "r2SCAN": -0.013, "HSE06": -0.012, "PBEsol": -0.01}, {"member": "Sn on a site of Ga, at a charge of +1", "r2SCAN": -0.013, "HSE06": -0.012, "PBEsol": -0.012}, {"member": "Sb on a site of Ga, neutral", "r2SCAN": -0.207, "HSE06": -0.195, "PBEsol": -0.204}, {"member": "Tl on a site of Ga, neutral", "r2SCAN": -0.005, "HSE06": -0.003, "PBEsol": -0.001}], "agreement": {"margin": 0.01, "all methods": {"on_each_member's_sign": {"agree": 12, "disagree": 0, "too_close_to_tell": 8}, "on_each_pair's_order": {"agree": 142, "disagree": 0, "too_close_to_tell": 48}}, "HSE06 against r2SCAN": {"on_each_member's_sign": {"agree": 13, "disagree": 0, "too_close_to_tell": 7}, "on_each_pair's_order": {"agree": 144, "disagree": 0, "too_close_to_tell": 46}, "mean_difference": 0.00285, "mean_absolute_difference_as_percent_of_the_mean_size": 9.3, "mean_absolute_difference_in_changes_between_members_as_percent_of_their_mean_size": 10.0}, "PBEsol against r2SCAN": {"on_each_member's_sign": {"agree": 13, "disagree": 0, "too_close_to_tell": 7}, "on_each_pair's_order": {"agree": 147, "disagree": 0, "too_close_to_tell": 43}, "mean_difference": 0.0037, "mean_absolute_difference_as_percent_of_the_mean_size": 10.7, "mean_absolute_difference_in_changes_between_members_as_percent_of_their_mean_size": 11.2}}}]}